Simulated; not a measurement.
{"material": "Pnma GeS(001) on Pna2₁ MgSiN₂(010)", "family": "junctions of semiconductors and insulators", "design": {"substrate": "MgSiN2", "film": "GeS", "fit": 1}, "method": "One abrupt interface between two stoichiometric slabs in vacuum, at 0 K, with the film strained to the substrate. Indices are on the axes of each space group's standard setting. Each crystal was relaxed beforehand in r²SCAN+rVV10 in VASP. The learned potential PET-MAD ranked its faces and endings, and with D3 chose the arrangement, and but for magnetic metals and some other magnets set the film's thinning and inner displacements and each slab's far face, which DFT holds as they are. r²SCAN+rVV10 in our DFT code (PAW, 480 eV, dipole correction) relaxed up to 6 Å on each side of the interface, and the same atoms of each slab alone, for up to three pairs of endings. The values are those of the pair with the highest work of separation less the cost of its two cuts, which is the potential's less what the bare slabs gain in DFT. Band edges are those of the unstrained bulk crystals in HSE06, plus any spin–orbit shift from r²SCAN in VASP, lined up by the atoms' potentials in each slab's middle, and followed to the interface along any field there.", "check_against_measurements": {"summary": "The valence offsets were compared with published measurements on 103 pairs, whatever face was measured, and the conduction offsets on 40, many of them derived from measured gaps. They were 0.91 and 0.93 eV off (root mean square). Half of the valence offsets were within 0.38 eV, but 19 missed by over 1 eV, and the worst by 3.9 eV. Sorted afterwards, those with a face that is said to be made neutral by a partly filled plane, or with a warning of a field, did no better than predicting no change, and those with a gap of over 6 eV were about 1.2 eV off. The work and the dipole are unchecked. About a fifth of the library was added after this comparison: most of its magnets, ordered alloys and semimetals, every crystal of over 24 atoms, and those with Pr, Nd or a noble gas.", "properties": {"valence offset": {"bar": "missed, with a mean error in a change of 0.92 eV, against a bar of 0.35 and 1.76 for predicting no change", "least_change_taken_as_resolved": "0.95 eV"}, "conduction offset": {"bar": "missed, with a mean error in a change of 0.70 eV, against a bar of 0.35 and 1.42 for predicting no change", "least_change_taken_as_resolved": "0.95 eV"}}}, "warnings": ["Nothing tests how far the two crystals would react in time, or whether this interface could be grown. Other faces, endings or oxygen contents can give very different values."], "substrate": {"formula": "MgSiN2", "space_group": "Pna2_1", "lattice_lengths_A": [5.261, 6.445, 4.974], "face": "(010)", "cells_in_the_ending": 1, "outer_planes_before_relaxing": "MgSiN, N at 0.4 Å, MgSiN at 1.7 Å, N at 2.0 Å", "on_the_relaxed_bare_face": "each element's outermost atom lies at a depth of 0.0 Å for N, 0.2 Å for Mg and 0.5 Å for Si", "hse06_gap_eV": 5.59, "r2scan_rvv10_gap_without_spin_orbit_coupling_eV": 4.77, "spin_orbit_coupling_included": false, "bare_ionisation_energy_eV": 6.52, "bare_electron_affinity_eV": 0.94}, "film": {"formula": "GeS", "space_group": "Pnma", "lattice_lengths_A": [10.519, 3.602, 4.409], "face": "(001)", "cells_in_the_ending": 1, "outer_planes_before_relaxing": "Ge, S₂ at 1.6 Å, Ge at 2.2 Å", "on_the_relaxed_bare_face": "each element's outermost atom lies at a depth of 0.0 Å for Ge and 1.2 Å for S", "note": "The lattice lengths are the unstrained crystal's, and the bare levels the strained film's.", "hse06_gap_eV": 1.69, "r2scan_rvv10_gap_without_spin_orbit_coupling_eV": 1.3, "spin_orbit_coupling_included": true, "bare_ionisation_energy_eV": 5.11, "bare_electron_affinity_eV": 3.43}, "fit": "2 cells of GeS(001) on 3 of MgSiN₂(010), with [010] along [101], in 78.5 Å² and 224 atoms; the film is strained by +5.0% and −1.3% in the plane and −1.4% along its normal", "values": {"valence_offset_eV": 1.66, "conduction_offset_eV": -2.24, "work_of_separation_J_per_m2": 0.53, "shortest_distance_across_A": 2.02, "interface_dipole_eV": 0.25, "alignment": "straddling (type I), with the lower conduction edge in GeS and the higher valence edge in GeS"}, "standard_errors": {}, "definitions": {"valence_offset_eV": "The film's valence edge less the substrate's.", "conduction_offset_eV": "The film's conduction edge less the substrate's.", "work_of_separation_J_per_m2": "The energy to part the interface into two relaxed slabs, with the film still strained.", "shortest_distance_across_A": "The shortest distance between an atom of the substrate and one of the film.", "interface_dipole_eV": "How far joining raises the film's levels against the substrate's, from where a common vacuum level puts them."}, "search": ["the learned potential PET-MAD, with D3's dispersion, relaxed 32 placings of 2 pairs of endings, and has a work of separation of 0.51 J/m² for this one", "MgSiN₂ ends, before relaxing and in one cell of its face, in MgSiN, N at 0.4 Å, MgSiN at 1.7 Å, N at 2.0 Å", "GeS ends, before relaxing and in one cell of its face, in Ge, S₂ at 1.6 Å, Ge at 2.2 Å"], "other_endings": ["in the same DFT with MgSiN₂ ending in another arrangement of the same planes, which ranks 0.05 J/m² behind: valence offset +1.86 eV, conduction offset −2.04 eV, dipole +0.48 eV and work of separation 0.65 J/m², with a bare ionisation energy of 6.50 eV for MgSiN₂ and Ge–N nearest across (its joined cell's furthest atom, of S, moved 0.90 Å)"], "bonding": "shortest distance across 2.02 Å (Ge–N, the film's atom first); contacts within 1.17 times their covalent radii and 0.7 Å of both atoms' shortest: Ge–N 1.3 per nm² at 2.02 Å, Ge–Si 1.3 per nm² at 2.54 Å, Ge–Mg 1.3 per nm² at 2.55 Å, S–Mg 1.3 per nm² at 2.70 Å", "structure": {"cell_A": [[4.974, 5.261, 0.0], [-9.948, 5.261, 0.0], [0.0, 0.0, 56.0]], "symbols": "N Si Mg N N Mg Si N N Si Mg N N Mg Si N N Si Mg N N Mg Si N N Si Mg N N Mg Si N N Si Mg N N Mg Si N N Si Mg N N Mg Si N N Si Mg N N Mg Si N N Si Mg N N Mg Si N N Si Mg N N Mg Si N N Si Mg N N Mg Si N N Si Mg N N Mg Si N N Si Mg N N Mg Si N N Si Mg N N Mg Si N N Si Mg N N Mg Si N N Si Mg N N Mg Si N N Si Mg N N Mg Si N N Si Mg N N Mg Si N N Si Mg N N Mg Si N Ge S S Ge Ge S S Ge Ge S S Ge Ge S S Ge Ge S S Ge Ge S S Ge Ge S S Ge Ge S S Ge Ge S S Ge Ge S S Ge Ge S S Ge Ge S S Ge Ge S S Ge Ge S S Ge Ge S S Ge Ge S S Ge Ge S S Ge Ge S S Ge Ge S S Ge Ge S S Ge", "substrate_atoms": 144, "positions_from_the_learned_potential_A": [[-2.08, 7.36, 7.14], [-2.63, 5.91, 7.64], [-0.06, 7.43, 7.3], [-4.25, 5.53, 7.54], [-6.75, 4.99, 8.77], [-2.5, 8.38, 8.88], [-5.02, 4.89, 8.94], [-4.6, 8.46, 9.12], [-4.59, 5.84, 10.36], [-0.07, 7.53, 10.54], [-2.48, 5.71, 10.6], [-1.79, 7.65, 10.73], [-4.28, 8.15, 11.96], [-4.98, 4.82, 12.14], [-2.55, 8.26, 12.16], [-7.08, 4.69, 12.35], [-2.1, 7.32, 13.57], [-2.55, 5.63, 13.76], [-0.0, 7.45, 13.78], [-4.28, 5.52, 13.96], [-6.77, 5.0, 15.19], [-2.49, 8.33, 15.36], [-5.04, 4.89, 15.38], [-4.59, 8.46, 15.57], [-4.59, 5.83, 16.79], [-0.06, 7.52, 16.99], [-2.49, 5.7, 17.0], [-1.79, 7.63, 17.18], [-4.28, 8.15, 18.41], [-4.98, 4.82, 18.59], [-2.55, 8.26, 18.6], [-7.08, 4.69, 18.8], [-2.1, 7.32, 20.02], [-2.55, 5.63, 20.21], [-0.01, 7.44, 20.22], [-4.27, 5.51, 20.4], [-6.77, 5.0, 21.62], [-2.49, 8.35, 21.78], [-5.04, 4.88, 21.82], [-4.6, 8.47, 22.03], [-4.6, 5.8, 23.23], [-0.05, 7.52, 23.42], [-2.5, 5.77, 23.48], [-1.77, 7.64, 23.6], [-4.28, 8.04, 24.86], [-5.35, 4.87, 25.01], [-2.64, 8.42, 24.85], [-7.36, 4.78, 25.14], [-7.05, 7.36, 7.14], [-7.6, 5.91, 7.64], [-5.03, 7.43, 7.3], [-9.23, 5.53, 7.54], [3.2, 4.99, 8.77], [2.48, 3.12, 8.88], [-5.02, 10.15, 8.94], [0.38, 3.2, 9.12], [0.38, 0.57, 10.36], [-5.04, 7.53, 10.54], [-7.46, 5.71, 10.6], [-6.77, 7.65, 10.73], [0.7, 2.89, 11.96], [-4.98, 10.08, 12.14], [2.42, 3.0, 12.16], [2.87, 4.69, 12.35], [-7.08, 7.32, 13.57], [-7.53, 5.63, 13.76], [-4.98, 7.45, 13.78], [-9.25, 5.52, 13.96], [3.18, 5.0, 15.19], [2.48, 3.07, 15.36], [-5.04, 10.15, 15.38], [0.38, 3.2, 15.57], [0.38, 0.57, 16.79], [-5.04, 7.52, 16.99], [-7.46, 5.7, 17.0], [-6.77, 7.63, 17.18], [0.69, 2.89, 18.41], [-4.98, 10.08, 18.59], [2.42, 3.0, 18.6], [2.87, 4.69, 18.8], [-7.08, 7.32, 20.02], [-7.53, 5.63, 20.2], [-4.97, 7.45, 20.23], [-9.25, 5.52, 20.41], [3.17, 5.01, 21.63], [2.49, 3.09, 21.76], [-5.06, 10.16, 21.83], [0.39, 3.22, 22.01], [0.32, 0.6, 23.23], [-5.03, 7.48, 23.43], [-7.57, 5.74, 23.4], [-6.76, 7.57, 23.58], [0.75, 2.93, 24.83], [-4.88, 10.03, 25.1], [2.39, 3.26, 24.72], [2.98, 4.7, 25.2], [-2.08, 2.1, 7.14], [2.35, 5.91, 7.64], [-0.06, 2.17, 7.3], [0.72, 5.53, 7.54], [-1.77, 4.99, 8.77], [-2.5, 3.12, 8.88], [-0.04, 4.89, 8.94], [-4.6, 3.2, 9.12], [0.38, 5.84, 10.36], [-0.07, 2.27, 10.54], [2.49, 5.71, 10.6], [-1.79, 2.39, 10.73], [-4.28, 2.89, 11.96], [-0.0, 4.82, 12.14], [-2.55, 3.0, 12.16], [-2.1, 4.69, 12.35], [-2.1, 2.06, 13.57], [2.42, 5.63, 13.76], [-0.0, 2.19, 13.78], [0.69, 5.52, 13.96], [-1.79, 5.0, 15.19], [-2.49, 3.07, 15.36], [-0.06, 4.89, 15.38], [-4.59, 3.2, 15.57], [0.38, 5.83, 16.79], [-0.06, 2.26, 16.99], [2.48, 5.7, 17.0], [-1.79, 2.37, 17.18], [-4.28, 2.89, 18.41], [-0.0, 4.82, 18.59], [-2.55, 3.0, 18.6], [-2.1, 4.69, 18.8], [-2.1, 2.06, 20.02], [2.42, 5.63, 20.21], [-0.0, 2.19, 20.23], [0.69, 5.52, 20.41], [-1.78, 5.03, 21.65], [-2.48, 3.09, 21.75], [-0.05, 4.91, 21.86], [-4.58, 3.19, 21.99], [0.41, 5.84, 23.29], [-0.03, 2.29, 23.44], [2.55, 5.74, 23.5], [-1.77, 2.41, 23.6], [-4.27, 3.0, 24.81], [0.12, 4.86, 25.27], [-2.63, 3.29, 24.71], [-2.0, 4.73, 25.28], [2.34, 3.5, 48.86], [0.38, 2.88, 47.58], [-8.63, 4.67, 47.61], [-1.35, 4.58, 47.13], [-5.11, 8.77, 46.01], [0.08, 5.73, 45.54], [-3.42, 7.09, 45.49], [1.81, 4.1, 44.82], [-1.94, 8.18, 43.9], [0.31, 3.03, 43.24], [-3.64, 9.78, 43.18], [-1.36, 4.72, 42.63], [-5.09, 8.66, 41.58], [0.09, 5.83, 41.03], [-3.4, 6.99, 41.0], [1.79, 4.16, 40.46], [-1.94, 8.11, 39.4], [0.34, 3.04, 38.86], [-3.64, 9.78, 38.83], [-1.36, 4.72, 38.28], [-5.09, 8.66, 37.23], [0.09, 5.83, 36.69], [-3.4, 6.99, 36.65], [1.79, 4.16, 36.11], [-1.94, 8.11, 35.05], [0.34, 3.04, 34.52], [-3.64, 9.78, 34.48], [-1.36, 4.72, 33.94], [-5.09, 8.66, 32.89], [0.1, 5.85, 32.34], [-3.42, 7.0, 32.33], [1.83, 4.24, 31.63], [-1.94, 8.12, 30.71], [0.4, 3.1, 30.01], [-3.72, 9.7, 30.09], [-1.25, 4.78, 29.54], [-5.0, 8.48, 28.44], [0.06, 6.04, 27.66], [-3.18, 6.85, 28.3], [-1.5, 7.7, 26.96], [-0.15, 0.87, 48.86], [2.87, 5.51, 47.58], [-6.14, 7.3, 47.61], [1.13, 7.21, 47.13], [-7.59, 6.14, 46.01], [-2.41, 3.1, 45.54], [-5.91, 4.46, 45.49], [-0.68, 1.47, 44.82], [-4.43, 5.55, 43.9], [2.8, 5.66, 43.24], [-6.13, 7.15, 43.18], [-3.85, 2.08, 42.63], [-7.58, 6.03, 41.58], [-2.4, 3.2, 41.03], [-5.88, 4.36, 41.0], [-0.7, 1.53, 40.46], [-4.43, 5.48, 39.4], [2.82, 5.67, 38.86], [-6.13, 7.15, 38.83], [-3.85, 2.08, 38.28], [-7.58, 6.03, 37.23], [-2.4, 3.2, 36.69], [-5.88, 4.36, 36.65], [-0.7, 1.53, 36.11], [-4.43, 5.48, 35.05], [2.82, 5.67, 34.52], [-6.13, 7.15, 34.48], [-3.85, 2.08, 33.94], [-7.58, 6.03, 32.89], [-2.39, 3.22, 32.29], [-5.9, 4.39, 32.32], [-0.69, 1.59, 31.6], [-4.42, 5.46, 30.76], [2.82, 5.74, 29.98], [-6.15, 7.06, 29.99], [-3.84, 2.17, 29.5], [-7.56, 5.8, 28.4], [-2.36, 3.34, 27.97], [-5.82, 4.2, 28.23], [-3.43, 5.05, 26.7]], "relaxed_positions_A": [[-2.08, 7.36, 7.14], [-2.63, 5.91, 7.64], [-0.06, 7.43, 7.3], [-4.25, 5.53, 7.54], [-6.75, 4.99, 8.77], [-2.5, 8.38, 8.88], [-5.02, 4.89, 8.94], [-4.6, 8.46, 9.12], [-4.59, 5.84, 10.36], [-0.07, 7.53, 10.54], [-2.48, 5.71, 10.6], [-1.79, 7.65, 10.73], [-4.28, 8.15, 11.96], [-4.98, 4.82, 12.14], [-2.55, 8.26, 12.16], [-7.08, 4.69, 12.35], [-2.1, 7.32, 13.57], [-2.55, 5.63, 13.76], [-0.0, 7.45, 13.78], [-4.28, 5.52, 13.96], [-6.77, 5.0, 15.19], [-2.49, 8.33, 15.36], [-5.04, 4.89, 15.38], [-4.59, 8.46, 15.57], [-4.59, 5.83, 16.79], [-0.06, 7.52, 16.99], [-2.49, 5.7, 17.0], [-1.79, 7.63, 17.18], [-4.28, 8.15, 18.41], [-4.98, 4.82, 18.59], [-2.55, 8.26, 18.6], [-7.08, 4.69, 18.8], [-2.1, 7.32, 20.02], [-2.55, 5.63, 20.22], [-0.01, 7.44, 20.22], [-4.28, 5.51, 20.4], [-6.77, 5.01, 21.63], [-2.49, 8.34, 21.79], [-5.04, 4.88, 21.82], [-4.6, 8.47, 22.03], [-4.6, 5.8, 23.24], [-0.05, 7.52, 23.43], [-2.5, 5.76, 23.49], [-1.77, 7.64, 23.61], [-4.28, 8.05, 24.87], [-5.31, 4.88, 25.02], [-2.63, 8.43, 24.87], [-7.33, 4.78, 25.17], [-7.05, 7.36, 7.14], [-7.6, 5.91, 7.64], [-5.03, 7.43, 7.3], [-9.23, 5.53, 7.54], [3.2, 4.99, 8.77], [2.48, 3.12, 8.88], [-5.02, 10.15, 8.94], [0.38, 3.2, 9.12], [0.38, 0.57, 10.36], [-5.04, 7.53, 10.54], [-7.46, 5.71, 10.6], [-6.77, 7.65, 10.73], [0.7, 2.89, 11.96], [-4.98, 10.08, 12.14], [2.42, 3.0, 12.16], [2.87, 4.69, 12.35], [-7.08, 7.32, 13.57], [-7.53, 5.63, 13.76], [-4.98, 7.45, 13.78], [-9.25, 5.52, 13.96], [3.18, 5.0, 15.19], [2.48, 3.07, 15.36], [-5.04, 10.15, 15.38], [0.38, 3.2, 15.57], [0.38, 0.57, 16.79], [-5.04, 7.52, 16.99], [-7.46, 5.7, 17.0], [-6.77, 7.63, 17.18], [0.69, 2.89, 18.41], [-4.98, 10.08, 18.59], [2.42, 3.0, 18.6], [2.87, 4.69, 18.8], [-7.08, 7.32, 20.02], [-7.53, 5.63, 20.21], [-4.97, 7.45, 20.23], [-9.26, 5.52, 20.41], [3.17, 5.01, 21.64], [2.49, 3.09, 21.78], [-5.06, 10.16, 21.84], [0.39, 3.21, 22.02], [0.32, 0.59, 23.24], [-5.02, 7.49, 23.44], [-7.57, 5.74, 23.42], [-6.76, 7.58, 23.59], [0.75, 2.93, 24.84], [-4.89, 10.04, 25.12], [2.38, 3.26, 24.74], [2.97, 4.71, 25.22], [-2.08, 2.1, 7.14], [2.35, 5.91, 7.64], [-0.06, 2.17, 7.3], [0.72, 5.53, 7.54], [-1.77, 4.99, 8.77], [-2.5, 3.12, 8.88], [-0.04, 4.89, 8.94], [-4.6, 3.2, 9.12], [0.38, 5.84, 10.36], [-0.07, 2.27, 10.54], [2.49, 5.71, 10.6], [-1.79, 2.39, 10.73], [-4.28, 2.89, 11.96], [-0.0, 4.82, 12.14], [-2.55, 3.0, 12.16], [-2.1, 4.69, 12.35], [-2.1, 2.06, 13.57], [2.42, 5.63, 13.76], [-0.0, 2.19, 13.78], [0.69, 5.52, 13.96], [-1.79, 5.0, 15.19], [-2.49, 3.07, 15.36], [-0.06, 4.89, 15.38], [-4.59, 3.2, 15.57], [0.38, 5.83, 16.79], [-0.06, 2.26, 16.99], [2.48, 5.7, 17.0], [-1.79, 2.37, 17.18], [-4.28, 2.89, 18.41], [-0.0, 4.82, 18.59], [-2.55, 3.0, 18.6], [-2.1, 4.69, 18.8], [-2.1, 2.06, 20.02], [2.42, 5.63, 20.21], [-0.0, 2.19, 20.23], [0.69, 5.52, 20.42], [-1.79, 5.03, 21.66], [-2.49, 3.09, 21.76], [-0.05, 4.91, 21.87], [-4.59, 3.19, 22.0], [0.41, 5.84, 23.3], [-0.02, 2.29, 23.45], [2.54, 5.74, 23.51], [-1.76, 2.41, 23.62], [-4.27, 3.0, 24.81], [0.13, 4.86, 25.27], [-2.63, 3.27, 24.75], [-2.01, 4.73, 25.31], [2.36, 3.48, 48.88], [0.41, 2.86, 47.6], [-8.6, 4.64, 47.63], [-1.33, 4.56, 47.14], [-5.08, 8.75, 46.02], [0.1, 5.71, 45.56], [-3.39, 7.07, 45.51], [1.83, 4.08, 44.83], [-1.92, 8.16, 43.92], [0.34, 3.01, 43.26], [-3.62, 9.76, 43.2], [-1.34, 4.69, 42.65], [-5.07, 8.64, 41.6], [0.11, 5.81, 41.05], [-3.37, 6.97, 41.02], [1.81, 4.14, 40.48], [-1.92, 8.09, 39.42], [0.36, 3.02, 38.88], [-3.62, 9.76, 38.85], [-1.34, 4.69, 38.3], [-5.07, 8.64, 37.25], [0.11, 5.81, 36.7], [-3.37, 6.97, 36.67], [1.81, 4.14, 36.13], [-1.92, 8.09, 35.07], [0.36, 3.02, 34.54], [-3.62, 9.76, 34.5], [-1.34, 4.69, 33.96], [-5.07, 8.64, 32.91], [0.12, 5.82, 32.36], [-3.41, 6.98, 32.33], [1.83, 4.23, 31.62], [-1.91, 8.08, 30.73], [0.4, 3.11, 30.0], [-3.72, 9.68, 30.09], [-1.25, 4.78, 29.53], [-4.99, 8.44, 28.45], [0.09, 6.04, 27.69], [-3.15, 6.8, 28.36], [-1.48, 7.68, 27.01], [-0.13, 0.85, 48.88], [2.89, 5.49, 47.6], [-6.12, 7.27, 47.63], [1.16, 7.19, 47.14], [-7.57, 6.12, 46.02], [-2.38, 3.08, 45.56], [-5.88, 4.44, 45.51], [-0.65, 1.45, 44.83], [-4.4, 5.53, 43.92], [2.82, 5.64, 43.26], [-6.11, 7.13, 43.2], [-3.82, 2.06, 42.65], [-7.56, 6.01, 41.6], [-2.38, 3.18, 41.05], [-5.86, 4.34, 41.02], [-0.67, 1.51, 40.48], [-4.4, 5.46, 39.42], [2.85, 5.65, 38.88], [-6.11, 7.13, 38.85], [-3.82, 2.06, 38.3], [-7.56, 6.01, 37.25], [-2.38, 3.18, 36.7], [-5.86, 4.34, 36.67], [-0.67, 1.51, 36.13], [-4.4, 5.46, 35.07], [2.85, 5.65, 34.54], [-6.11, 7.13, 34.5], [-3.82, 2.06, 33.96], [-7.56, 6.01, 32.91], [-2.37, 3.2, 32.33], [-5.89, 4.36, 32.33], [-0.69, 1.58, 31.59], [-4.4, 5.43, 30.77], [2.82, 5.75, 29.97], [-6.14, 7.04, 30.01], [-3.82, 2.18, 29.5], [-7.53, 5.76, 28.4], [-2.33, 3.31, 27.95], [-5.78, 4.16, 28.3], [-3.42, 5.05, 26.72]], "largest_force_eV_per_A": 0.02}, "run_times": ["structure search with the learned potential PET-MAD and D3 (224 atoms): 524 s on 16 vCPUs (AMD EPYC).", "r²SCAN+rVV10 potentials and edges of a bulk crystal in our DFT code, 2 runs (8 to 16 atoms): 6 s each on 16 vCPUs (AMD EPYC, Intel Xeon).", "HSE06 band edges of a bulk crystal in our DFT code, 2 runs (8 to 16 atoms): 6 to 16 s each on 16 vCPUs (AMD EPYC).", "r²SCAN+rVV10 relaxation of a slab in our DFT code, 5 runs (80 to 224 atoms): 57 to 611 s each on 16 vCPUs (AMD EPYC).", "r²SCAN+rVV10 single point of a slab in our DFT code, 5 runs (80 to 224 atoms): 40 to 370 s each on 16 vCPUs (AMD EPYC)."]}